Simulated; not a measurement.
{"series": "Slip in zinc-blende BeTe", "what_changes": "the fault or slip", "about": "These values are gathered from the members' own records, and the series may have further members that aren't given here. A pair of members is compared in the methods that have both. The methods disagree on it if two put it in opposite orders, each by more than any stated margin, and it's otherwise too close to tell if one is within that margin. Signs are counted likewise. A percentage is null where the mean size is within the margin. Agreement between methods doesn't show that they're right.", "quantities": [{"quantity": "the highest energy on the straight path, in mJ/m²", "methods_and_checks": ["r²SCAN relaxed a member in the DFT code, with plane waves and PAW, and any other functional is a single point on that structure, scaled to its own volume but for HSE06 and TASK. The energy of slip hasn't been checked against measurements."], "members": [{"member": "slip by 1/2[1 -1 0] on (1 1 0)", "note": "The free path has a cusp or a jump between two of its points, so its true top may lie between them. On the free path the crystal came apart at 0.36, 0.43, 0.50, 0.57 and 0.64 of the vector, so the energy there is that of two constrained faces, and no barrier to slip.", "r2SCAN": 1235.0, "HSE06": 1291.0, "PBEsol": 1362.0, "LDA": 1454.0}, {"member": "slip by 1/2[1 -1 0] on (1 1 1), in the glide set", "r2SCAN": 2668.0, "HSE06": 2739.0, "PBEsol": 2772.0, "LDA": 2886.0}, {"member": "slip by 1/2[1 -1 0] on (1 1 1), in the shuffle set", "r2SCAN": 1183.0, "HSE06": 1219.0, "PBEsol": 1123.0, "LDA": 1170.0}, {"member": "slip by 1/2[1 1 0] on (0 0 1)", "r2SCAN": 2316.0, "HSE06": 2367.0, "PBEsol": 2130.0, "LDA": 2221.0}, {"member": "slip by 1/6[1 1 -2] on (1 1 1), in the glide set", "r2SCAN": 841.0, "HSE06": 873.0, "PBEsol": 920.0, "LDA": 962.0}, {"member": "slip by 1/6[1 1 -2] on (1 1 1), in the glide set, beside an intrinsic fault, as in twinning", "r2SCAN": 854.0, "HSE06": 886.0, "PBEsol": 926.0, "LDA": 969.0}], "agreement": {"margin": 5.0, "all methods": {"on_each_member's_sign": {"agree": 6, "disagree": 0}, "on_each_pair's_order": {"agree": 15, "disagree": 0}}, "HSE06 against r2SCAN": {"on_each_member's_sign": {"agree": 6, "disagree": 0}, "on_each_pair's_order": {"agree": 15, "disagree": 0}, "mean_difference": 46.3, "mean_absolute_difference_as_percent_of_the_mean_size": 3.1, "mean_absolute_difference_in_changes_between_members_as_percent_of_their_mean_size": 2.1}, "PBEsol against r2SCAN": {"on_each_member's_sign": {"agree": 6, "disagree": 0}, "on_each_pair's_order": {"agree": 15, "disagree": 0}, "mean_difference": 22.7, "mean_absolute_difference_as_percent_of_the_mean_size": 6.9, "mean_absolute_difference_in_changes_between_members_as_percent_of_their_mean_size": 15.2}, "LDA against r2SCAN": {"on_each_member's_sign": {"agree": 6, "disagree": 0}, "on_each_pair's_order": {"agree": 15, "disagree": 0}, "mean_difference": 94.2, "mean_absolute_difference_as_percent_of_the_mean_size": 8.6, "mean_absolute_difference_in_changes_between_members_as_percent_of_their_mean_size": 16.7}}}, {"quantity": "the highest energy on the path that relaxes sideways, in mJ/m²", "methods_and_checks": ["r²SCAN relaxed a member in the DFT code, with plane waves and PAW, and any other functional is a single point on that structure, scaled to its own volume but for HSE06 and TASK. The energy of slip hasn't been checked against measurements."], "members": [{"member": "slip by 1/2[1 -1 0] on (1 1 0)", "note": "The free path has a cusp or a jump between two of its points, so its true top may lie between them. On the free path the crystal came apart at 0.36, 0.43, 0.50, 0.57 and 0.64 of the vector, so the energy there is that of two constrained faces, and no barrier to slip.", "r2SCAN": 854.0, "HSE06": 876.0, "PBEsol": 1017.0, "LDA": 1139.0}, {"member": "slip by 1/2[1 -1 0] on (1 1 1), in the glide set", "r2SCAN": 841.0, "HSE06": 873.0, "PBEsol": 919.0, "LDA": 962.0}, {"member": "slip by 1/2[1 -1 0] on (1 1 1), in the shuffle set", "r2SCAN": 1078.0, "HSE06": 1115.0, "PBEsol": 1004.0, "LDA": 1045.0}], "agreement": {"margin": 5.0, "all methods": {"on_each_member's_sign": {"agree": 3, "disagree": 0}, "on_each_pair's_order": {"agree": 1, "disagree": 1, "too_close_to_tell": 1}}, "HSE06 against r2SCAN": {"on_each_member's_sign": {"agree": 3, "disagree": 0}, "on_each_pair's_order": {"agree": 2, "disagree": 0, "too_close_to_tell": 1}, "mean_difference": 30.3, "mean_absolute_difference_as_percent_of_the_mean_size": 3.3, "mean_absolute_difference_in_changes_between_members_as_percent_of_their_mean_size": 6.3}, "PBEsol against r2SCAN": {"on_each_member's_sign": {"agree": 3, "disagree": 0}, "on_each_pair's_order": {"agree": 2, "disagree": 1}, "mean_difference": 55.7, "mean_absolute_difference_as_percent_of_the_mean_size": 11.4, "mean_absolute_difference_in_changes_between_members_as_percent_of_their_mean_size": 100.0}, "LDA against r2SCAN": {"on_each_member's_sign": {"agree": 3, "disagree": 0}, "on_each_pair's_order": {"agree": 2, "disagree": 1}, "mean_difference": 124.0, "mean_absolute_difference_as_percent_of_the_mean_size": 15.8, "mean_absolute_difference_in_changes_between_members_as_percent_of_their_mean_size": 134.2}}}]}